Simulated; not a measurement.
{"formula": "Hf4Pd", "space_group": "I4/mmm", "property": "orbital make-up of the electronic states", "method": {"name": "r²SCAN, with Löwdin's projections of the states", "program": "our DFT code", "known_error": "In our tests on 61 crystals, our DFT code and VASP agreed within 0.05 eV on a centre and 1 point on a share nine times in ten, but another choice of orbitals often changes a share by 10 to 60% of itself, and typically moves a centre by 0.1 eV, or by 0.3 for an early metal's d and 0.7 for a metal's p."}, "notes": ["Our DFT code projects the states on free atoms' orbitals, made orthogonal by Löwdin's method, and our own script averages over energy, so counts and shares are approximate.", "A shell's centre is the mean energy of the middle 80% of its filled states, over all its element's atoms, and its marks are the means around their 10% and 90% points. Its count includes its share of the bonds, so a formally empty shell has one too.", "Energies are from the Fermi level, and states are counted down to −12 eV, or −17 for Hf 5d. A shell may have gaps between its marks, so its centre is a mean and needn't be a level. Weight in a distant band can pull a mark far out, and the centre too.", "Densities of states are of both spins, and are converged to about 5%, except beside narrow peaks and in dips. Those at the Fermi level are averaged over about 0.1 eV, so beside a steep edge they take in its tail.", "The rest of the states lies in shells that aren't named, such as most elements' outer s, or in no orbital, as between the atoms. Most metals' empty p shells aren't projected on, so their neighbours' counts and shares take in part of that weight.", "These states are calculated without spin–orbit coupling, which would split Hf 5d."], "structure": {"cell": {"a": 3.21, "c": 20.06}, "sites": [["Hf", "4e", 0, 0, 0.1925], ["Hf", "4e", 0, 0, 0.4118], ["Pd", "2a", 0, 0, 0]], "relaxed_in": "r²SCAN", "starting_structure": "a guess, made by putting other elements into another crystal's structure, and relaxing or resizing it with learned potentials"}, "values": {"filled_shells": {"Hf 5d": {"electrons_per_atom": 3.0, "centre_eV": -1.7, "lower_mark_eV": -4.1, "upper_mark_eV": -0.4}, "Pd 4d": {"electrons_per_atom": 9.2, "centre_eV": -3.87, "lower_mark_eV": -4.8, "upper_mark_eV": -2.2}}, "states_at_the_fermi_level_per_eV_per_atom": 0.9, "mean_states_per_eV_per_atom_in_ranges_from_the_fermi_level": {"−1.5 to 0 eV": 1.02, "−0.3 to 0 eV": 0.91, "0 to 0.3 eV": 0.97, "0 to 1.5 eV": 0.9}, "shares_at_the_fermi_level_percent": {"Hf 5d": 75, "Pd 4d": 6, "the rest": 20}, "states_at_the_fermi_level_per_eV_per_atom_of_its_element": {"Hf 5d": 0.84, "Pd 4d": 0.25}}, "ground_state": {"method": "r²SCAN", "program": "our DFT code", "energy_above_hull_meV_per_atom": 43, "magnetic_order": "none"}, "notes_on_the_results": {"notes": ["Within 1.5 eV of the Fermi level the density of states, per eV and atom and averaged over about 0.1 eV, is highest (1.50) at −0.85 eV. It stays above half of that from −1.78 to +0.62 eV, which reaches beyond those 1.5 eV. Within 1.5 eV of the Fermi level it is lowest (0.55) at +0.90 eV."]}, "run_times": {"this_property": ["Our DFT code, r²SCAN single point with density of states (5 atoms, 11×11×11 k-mesh, 21×21×21 k-mesh for the density of states): 29 s on 16 vCPUs (AMD EPYC)."]}}